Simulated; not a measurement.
{"formula": "SrPdAg4", "space_group": "P-6m2", "property": "Bader charges", "method": {"name": "r²SCAN, with Bader's analysis of the density", "program": "our DFT code", "known_error": "In our tests on over 100 crystals, our DFT code's and VASP's mean charges of an element differed by 0.01 e in the median, and by about 0.3 e at most, in perchlorates, where our DFT code's match a calculation with all the electrons."}, "notes": ["A Bader charge is not an oxidation state: in a salt it's usually smaller, and in an alloy it also counts how the atoms share the space.", "Our own script averages the atoms' charges, and gives any maximum of the density on a bond between two like atoms of a non-metal or metalloid to those atoms.", "Electrons between the atoms, as in an electride, count as an atom's unless the density has a maximum there."], "structure": {"cell": {"a": 5.611, "c": 4.58}, "sites": [["Sr", "1a", 0, 0, 0], ["Pd", "1c", "1/3", "2/3", 0], ["Ag", "1e", "2/3", "1/3", 0], ["Ag", "3k", 0.4991, 0.5009, 0.5]], "relaxed_in": "r²SCAN", "starting_structure": "a guess, made by putting other elements into another crystal's structure, and relaxing or resizing it with learned potentials"}, "values": {"mean_charges_e": {"Sr": 1.43, "Pd": -0.56, "Ag": -0.22}, "mean_basin_volumes_Å3": {"Sr": 19.7, "Pd": 21.4, "Ag": 21.0}}, "ground_state": {"method": "r²SCAN", "program": "our DFT code", "energy_above_hull_meV_per_atom": 0, "magnetic_order": "none"}, "run_times": {"this_property": ["Our DFT code, r²SCAN single point with Bader charges (6 atoms, 891 k-points): 22 s on 4 vCPUs (AMD EPYC)."]}}